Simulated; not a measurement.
{"material": "P6₃/mmc InSe(0001) on P-3m1 SrZn₂P₂(0001)", "family": "junctions of semiconductors and insulators", "design": {"substrate": "SrZn2P2", "film": "InSe", "fit": 1}, "method": "One abrupt interface between two stoichiometric slabs in vacuum, at 0 K, with the film strained to the substrate. Indices are on the axes of each space group's standard setting. Each crystal was relaxed beforehand in r²SCAN+rVV10 in VASP. The learned potential PET-MAD ranked its faces and endings, and with D3 chose the arrangement, and but for magnetic metals and some other magnets set the film's thinning and inner displacements and each slab's far face, which DFT holds as they are. r²SCAN+rVV10 in our DFT code (PAW, 480 eV, dipole correction) relaxed up to 6 Å on each side of the interface, and the same atoms of each slab alone, for up to three pairs of endings. The values are those of the pair with the highest work of separation less the cost of its two cuts, which is the potential's less what the bare slabs gain in DFT. Band edges are those of the unstrained bulk crystals in HSE06, plus any spin–orbit shift from r²SCAN in VASP, lined up by the atoms' potentials in each slab's middle, and followed to the interface along any field there.", "check_against_measurements": {"summary": "The valence offsets were compared with published measurements on 103 pairs, whatever face was measured, and the conduction offsets on 40, many of them derived from measured gaps. They were 0.91 and 0.93 eV off (root mean square). Half of the valence offsets were within 0.38 eV, but 19 missed by over 1 eV, and the worst by 3.9 eV. Sorted afterwards, those with a face that is said to be made neutral by a partly filled plane, or with a warning of a field, did no better than predicting no change, and those with a gap of over 6 eV were about 1.2 eV off. The work and the dipole are unchecked. About a fifth of the library was added after this comparison: most of its magnets, ordered alloys and semimetals, every crystal of over 24 atoms, and those with Pr, Nd or a noble gas.", "properties": {"valence offset": {"bar": "missed, with a mean error in a change of 0.92 eV, against a bar of 0.35 and 1.76 for predicting no change", "least_change_taken_as_resolved": "0.95 eV"}, "conduction offset": {"bar": "missed, with a mean error in a change of 0.70 eV, against a bar of 0.35 and 1.42 for predicting no change", "least_change_taken_as_resolved": "0.95 eV"}}}, "warnings": ["Nothing tests how far the two crystals would react in time, or whether this interface could be grown. Other faces, endings or oxygen contents can give very different values."], "caution": "Some of these results are doubtful; see the notes after them.", "substrate": {"formula": "SrZn2P2", "space_group": "P-3m1", "lattice_lengths_A": [4.068, 4.068, 7.079], "face": "(0001)", "cells_in_the_ending": 1, "outer_planes_before_relaxing": "Zn, P at 0.7 Å, Sr at 2.6 Å", "on_the_relaxed_bare_face": "each element's outermost atom lies at a depth of 0.0 Å for Zn, 0.3 Å for P and 2.4 Å for Sr", "hse06_gap_eV": 1.45, "r2scan_rvv10_gap_without_spin_orbit_coupling_eV": 1.05, "spin_orbit_coupling_included": true, "bare_ionisation_energy_eV": 5.01, "bare_electron_affinity_eV": 3.57}, "film": {"formula": "InSe", "space_group": "P6_3/mmc", "lattice_lengths_A": [4.026, 4.026, 16.911], "face": "(0001)", "cells_in_the_ending": 1, "outer_planes_before_relaxing": "Se, In at 1.3 Å", "on_the_relaxed_bare_face": "each element's outermost atom lies at a depth of 0.0 Å for Se and 1.2 Å for In", "note": "The lattice lengths are the unstrained crystal's, and the bare levels the strained film's.", "hse06_gap_eV": 1.12, "r2scan_rvv10_gap_without_spin_orbit_coupling_eV": 0.81, "spin_orbit_coupling_included": true, "bare_ionisation_energy_eV": 5.7, "bare_electron_affinity_eV": 4.58}, "fit": "1 cell of InSe(0001) on 1 of SrZn₂P₂(0001), with [1-210] along [11-20], in 14.3 Å² and 32 atoms; the film is strained by +1.1% and +1.1% in the plane and −0.6% along its normal", "values": {"valence_offset_eV": -1.26, "conduction_offset_eV": -1.58, "work_of_separation_J_per_m2": 0.47, "shortest_distance_across_A": 2.72, "interface_dipole_eV": -0.57, "alignment": "a broken gap (type III), with the lower conduction edge in InSe and the higher valence edge in SrZn₂P₂"}, "standard_errors": {"valence_offset_eV": 0.2, "conduction_offset_eV": 0.2, "interface_dipole_eV": 0.2}, "definitions": {"valence_offset_eV": "The film's valence edge less the substrate's.", "conduction_offset_eV": "The film's conduction edge less the substrate's.", "work_of_separation_J_per_m2": "The energy to part the interface into two relaxed slabs, with the film still strained.", "shortest_distance_across_A": "The shortest distance between an atom of the substrate and one of the film.", "interface_dipole_eV": "How far joining raises the film's levels against the substrate's, from where a common vacuum level puts them.", "standard_errors": "Rough allowances for tied endings, a field in a slab, charge in r²SCAN's bands or a semimetal's gap on the k-mesh. They aren't statistical, and leave out the method's own error."}, "search": ["the learned potential PET-MAD, with D3's dispersion, relaxed 32 placings, and has a work of separation of 0.66 J/m² for this one", "SrZn₂P₂ ends, before relaxing and in one cell of its face, in Zn, P at 0.7 Å, Sr at 2.6 Å", "InSe ends, before relaxing and in one cell of its face, in Se, In at 1.3 Å"], "other_endings": [], "bonding": "shortest distance across 2.72 Å (Se–Zn, the film's atom first); contacts within 1.17 times their covalent radii and 0.7 Å of both atoms' shortest: Se–Zn 7.0 per nm² at 2.72 Å", "structure": {"cell_A": [[4.068, 0.0, 0.0], [-2.034, 3.523, 0.0], [0.0, 0.0, 64.0]], "symbols": "Zn P Sr P Zn Zn P Sr P Zn Zn P Sr P Zn Zn P Sr P Zn Se In In Se Se In In Se Se In In Se", "substrate_atoms": 20, "positions_from_the_learned_potential_A": [[2.03, 1.18, 6.57], [-0.0, 2.35, 6.91], [4.07, 0.0, 8.98], [2.03, 1.17, 10.92], [-0.0, 2.35, 11.58], [2.03, 1.17, 13.42], [-0.0, 2.35, 14.09], [0.0, 0.0, 16.04], [2.03, 1.17, 17.99], [-0.0, 2.35, 18.66], [2.03, 1.17, 20.5], [-0.0, 2.35, 21.17], [0.0, 0.0, 23.12], [2.03, 1.17, 25.07], [-0.0, 2.35, 25.74], [2.03, 1.17, 27.58], [-0.0, 2.35, 28.23], [2.03, 3.52, 30.22], [2.03, 1.17, 32.15], [-0.0, 2.34, 32.68], [-0.03, 2.37, 57.43], [4.03, 0.02, 56.19], [4.04, 0.01, 53.39], [-0.03, 2.36, 52.14], [4.03, 0.01, 49.02], [-0.03, 2.36, 47.77], [-0.03, 2.36, 44.98], [4.04, 0.01, 43.74], [-0.03, 2.36, 40.61], [4.04, 0.01, 39.38], [2.02, 3.52, 36.58], [-0.01, 2.35, 35.32]], "relaxed_positions_A": [[2.03, 1.18, 6.57], [-0.0, 2.35, 6.91], [4.07, 0.0, 8.98], [2.03, 1.17, 10.92], [0.0, 2.35, 11.58], [2.03, 1.17, 13.42], [0.0, 2.35, 14.09], [0.0, 0.0, 16.04], [2.03, 1.17, 17.99], [0.0, 2.35, 18.66], [2.03, 1.17, 20.5], [0.0, 2.35, 21.17], [0.0, 0.0, 23.12], [2.03, 1.17, 25.07], [0.0, 2.35, 25.74], [2.03, 1.17, 27.58], [-0.0, 2.35, 28.24], [2.03, 3.52, 30.2], [2.03, 1.17, 32.21], [-0.0, 2.35, 32.66], [-0.02, 2.36, 57.47], [4.04, 0.01, 56.22], [4.05, 0.0, 53.42], [-0.02, 2.35, 52.17], [4.05, 0.0, 49.05], [-0.02, 2.35, 47.81], [-0.02, 2.35, 45.01], [4.05, 0.0, 43.77], [-0.02, 2.35, 40.64], [4.05, 0.0, 39.41], [2.02, 3.53, 36.61], [-0.02, 2.35, 35.38]], "largest_force_eV_per_A": 0.015}, "notes_on_the_results": {"warnings": ["In r²SCAN's narrower gaps the two crystals' bands overlap, so charge that passes between them may make the offsets too small."]}, "run_times": ["structure search with the learned potential PET-MAD and D3 (32 atoms): 73 s on 16 vCPUs (AMD EPYC).", "r²SCAN+rVV10 potentials and edges of a bulk crystal in our DFT code, 2 runs (5 to 8 atoms): 5 to 8 s each on 16 vCPUs (AMD EPYC, Intel Xeon).", "HSE06 band edges of a bulk crystal in our DFT code, 2 runs (5 to 8 atoms): 10 to 14 s each on 16 vCPUs (Intel Xeon).", "r²SCAN+rVV10 relaxation of a slab in our DFT code, 3 runs (12 to 32 atoms): 13 to 100 s each on 16 vCPUs (AMD EPYC).", "r²SCAN+rVV10 single point of a slab in our DFT code, 3 runs (12 to 32 atoms): 10 to 72 s each on 16 vCPUs (AMD EPYC, Intel Xeon)."]}